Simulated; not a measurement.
{"material": "Fm-3m Pb(111) on P6₃/mmc MoTe₂(0001)", "family": "metals on semiconductors and insulators", "design": {"substrate": "MoTe2", "film": "Pb", "fit": 1}, "method": "One abrupt interface between two stoichiometric slabs in vacuum, at 0 K, with the film strained to the substrate. Indices are on the axes of each space group's standard setting. Each crystal was relaxed beforehand in r²SCAN+rVV10 in VASP. The learned potential PET-MAD ranked its faces and endings, and with D3 chose the arrangement, and but for magnetic metals and some other magnets set the film's thinning and inner displacements and each slab's far face, which DFT holds as they are. r²SCAN+rVV10 in our DFT code (PAW, 480 eV, dipole correction) relaxed up to 6 Å on each side of the interface, and the same atoms of each slab alone, for up to three pairs of endings. The values are those of the pair with the highest work of separation less the cost of its two cuts, which is the potential's less what the bare slabs gain in DFT. Band edges are those of the unstrained bulk crystals in HSE06, plus any spin–orbit shift from r²SCAN in VASP, lined up by the atoms' potentials in each slab's middle, and followed to the interface along any field there.", "check_against_measurements": {"summary": "The barriers were compared with published measurements on 249 pairs, whatever face was measured and with a pair's two barriers related by its measured gap, and were 0.45 eV off for electrons and 0.53 for holes (root mean square), with the largest misses on wide gaps. Their differences between two substrates under one metal beat predicting none, though for electrons only narrowly without the gaps of over 5 eV, but those between two metals on one substrate didn't: they were 0.44 eV off against 0.38, though 70% of those measured at 0.2 eV or more had the right sign. The works were compared with those of 62 pairs, mostly from liquid drops on ceramics or glass and then raised by 28% (the median by which the solid metals' calculated surface energies exceed their liquids' measured surface tensions), and were 0.76 J/m² too high on average, most of all on nitrides, SiC and diamond, and their differences were worse than predicting none (1.04 against 0.54 J/m²). The dipole is unchecked. Where two metals' barriers were calculated to differ by 0.65 eV or more, the measured difference was typically a third of that, so a ranking of metals is the calculation's, and may not hold in real contacts. The 25 electron barriers that were calculated at 0.6 eV or less, with 1.5 eV or more for holes, were 0.5 eV too low on average. About a fifth of the library was added after this comparison: most of its magnets, ordered alloys and semimetals, every crystal of over 24 atoms, and those with Pr, Nd or a noble gas. Eleven electron barriers with those metals, seven of them Cr's, were then 0.77 eV off, or 0.43 without Cr on BN, which was 2.2 eV too low. Three more were stopped unfinished.", "properties": {"electron barrier": {"bar": "missed, with an error in a change of substrate of 0.63 eV, against a bar of 0.40 and 1.31 for predicting no change", "least_change_taken_as_resolved": "0.65 eV"}, "hole barrier": {"bar": "missed, with an error in a change of substrate of 0.80 eV, against a bar of 0.40 and 1.71 for predicting no change", "least_change_taken_as_resolved": "0.8 eV"}}, "failed": {"a barrier's change between two metals on one substrate": "an error of 0.44 eV, against a bar of 0.40 and 0.38 for predicting no change", "work of separation": "an error in a change of 1.04 J/m², against a bar of 0.45 and 0.54 for predicting no change"}}, "known_limit": "Against measurements of liquid metals on crystals with a gap, this method's works of separation did worse than predicting no change. They are those of ideal, clean faces, and can be many times the measured ones, above all on diamond, SiC and nitrides.", "warnings": ["Nothing tests how far the two crystals would react in time, or whether this interface could be grown. Other faces, endings or oxygen contents can give very different values."], "substrate": {"formula": "MoTe2", "space_group": "P6_3/mmc", "lattice_lengths_A": [3.546, 3.546, 14.239], "face": "(0001)", "cells_in_the_ending": 1, "outer_planes_before_relaxing": "Te, Mo at 1.8 Å", "on_the_relaxed_bare_face": "each element's outermost atom lies at a depth of 0.0 Å for Te and 1.8 Å for Mo", "hse06_gap_eV": 1.21, "r2scan_rvv10_gap_without_spin_orbit_coupling_eV": 0.9, "spin_orbit_coupling_included": true, "bare_ionisation_energy_eV": 5.14, "bare_electron_affinity_eV": 3.93}, "film": {"formula": "Pb", "space_group": "Fm-3m", "lattice_lengths_A": [4.963, 4.963, 4.963], "face": "(111)", "cells_in_the_ending": 1, "outer_planes_before_relaxing": "Pb, Pb at 2.9 Å", "note": "The lattice lengths are the unstrained crystal's, and the bare levels the strained film's.", "bare_work_function_eV": 3.65}, "fit": "1 cell of Pb(111) on 1 of MoTe₂(0001), with [1-10] along [11-20], in 10.9 Å² and 17 atoms; the film is strained by +1.1% and +1.1% in the plane and −1.1% along its normal", "values": {"electron_barrier_eV": 0.26, "hole_barrier_eV": 0.94, "work_of_separation_J_per_m2": 0.5, "shortest_distance_across_A": 3.78, "interface_dipole_eV": -0.54}, "standard_errors": {}, "definitions": {"electron_barrier_eV": "The substrate's conduction edge less the Fermi level.", "hole_barrier_eV": "The Fermi level less the substrate's valence edge.", "work_of_separation_J_per_m2": "The energy to part the interface into two relaxed slabs, with the film still strained.", "shortest_distance_across_A": "The shortest distance between an atom of the substrate and one of the film.", "interface_dipole_eV": "How far joining raises the film's levels against the substrate's, from where a common vacuum level puts them."}, "search": ["the learned potential PET-MAD, with D3's dispersion, relaxed 32 placings, and has a work of separation of 0.55 J/m² for this one", "MoTe₂ ends, before relaxing and in one cell of its face, in Te, Mo at 1.8 Å"], "other_endings": [], "bonding": "shortest distance across 3.78 Å (Pb–Te, the film's atom first); contacts within 1.17 times their covalent radii and 0.7 Å of both atoms' shortest: none", "structure": {"cell_A": [[3.546, 0.0, 0.0], [-1.773, 3.071, 0.0], [0.0, 0.0, 53.76]], "symbols": "Te Mo Te Te Mo Te Te Mo Te Te Mo Te Pb Pb Pb Pb Pb", "substrate_atoms": 12, "positions_from_the_learned_potential_A": [[1.77, 1.02, 7.22], [-0.01, 2.05, 9.01], [1.77, 1.02, 10.8], [0.0, 2.05, 14.28], [1.77, 1.02, 16.08], [0.0, 2.05, 17.87], [1.77, 1.02, 21.4], [0.0, 2.05, 23.2], [1.77, 1.02, 24.99], [0.03, 2.04, 28.48], [1.8, 1.01, 30.28], [0.03, 2.03, 32.07], [0.1, 2.25, 46.54], [0.09, 0.21, 43.82], [1.86, 1.23, 40.92], [0.06, 2.24, 38.07], [0.06, 0.23, 35.33]], "relaxed_positions_A": [[1.77, 1.02, 7.22], [-0.01, 2.05, 9.01], [1.77, 1.02, 10.8], [0.0, 2.05, 14.28], [1.77, 1.02, 16.08], [0.0, 2.05, 17.87], [1.77, 1.02, 21.4], [0.0, 2.05, 23.2], [1.77, 1.02, 24.99], [0.01, 2.07, 28.5], [1.79, 1.05, 30.29], [0.02, 2.08, 32.08], [0.22, 2.16, 46.49], [0.21, 0.11, 43.76], [1.98, 1.14, 40.87], [0.03, 2.23, 38.04], [-0.02, 0.21, 35.37]], "largest_force_eV_per_A": 0.01}, "run_times": ["structure search with the learned potential PET-MAD and D3 (17 atoms): 49 s on 16 vCPUs (AMD EPYC).", "r²SCAN+rVV10 potentials and edges of a bulk crystal in our DFT code (6 atoms): 4 s on 16 vCPUs (AMD EPYC).", "HSE06 band edges of a bulk crystal in our DFT code (6 atoms): 31 s on 16 vCPUs (Intel Xeon).", "r²SCAN+rVV10 relaxation of a slab in our DFT code, 3 runs (5 to 17 atoms): 11 to 30 s each on 16 vCPUs (AMD EPYC).", "r²SCAN+rVV10 single point of a slab in our DFT code, 3 runs (5 to 17 atoms): 5 to 23 s each on 16 vCPUs (AMD EPYC)."]}